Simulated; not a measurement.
{"formula": "Sr4Rh7P6", "space_group": "Im-3m", "property": "magnetic ground state among collinear orders", "method": {"name": "r²SCAN", "program": "dft", "known_error": "On metals with no moment on V to Ni or in an f shell in our tests, it told rightly whether a magnet has a net moment or is an antiferromagnet in 4 of 7, gave moments to 7 of 18 that have no magnetic order, and made weak magnets' moments several times too large. Its competing phases and elements may have used any of our builds. Put on one zero, their energies agreed within 0.13 meV per atom in nine of ten, but about one magnetic run in fifty ended in another state."}, "notes": ["The moments are spins alone, and a site's is that within a sphere whose radius is about 0.4 of its atom's shortest bond.", "A label such as Rh1 counts that element's sites, in the structure's order.", "r²SCAN can give a metal moments that are too large, or that the real one lacks, and can choose the wrong order."], "caution": "Some of these results are doubtful; see the notes after them.", "values": {"magnetic_order": "antiferromagnetic", "kind_of_order_is_decided_in_this_method": true, "net_moment_μB_per_formula_unit": 0.0, "site_moments_μB": {"Rh1": [1.23, -1.23], "Rh2": [0.04, -0.04, 0.0]}, "list_of_orders": [{"order": "the ground state's order (spins opposed in half of the Rh1–Rh1 pairs at 7.32 Å)", "energy_meV_per_magnetic_atom": -22}, {"order": "parallel spins", "energy_meV_per_magnetic_atom": 0}, {"order": "spins opposed in all of the Rh1–Rh1 pairs at 7.32 Å", "energy_meV_per_magnetic_atom": 9.7}, {"order": "no moments", "energy_meV_per_magnetic_atom": 194}]}, "structure": {"cell": {"a": 8.451}, "sites": [["Sr", "8c", 0.25, 0.25, 0.25], ["Rh", "2a", 0, 0, 0], ["Rh", "12d", 0.25, 0, 0.5], ["P", "12e", 0.3489, 0, 0]], "relaxed_in": "r²SCAN", "starting_structure": "a guess, made by putting other elements into a known structure and scaling its cell"}, "ground_state": {"method": "r²SCAN", "program": "dft", "energy_above_hull_meV_per_atom": 238}, "notes_on_the_results": {"notes": ["By their coarse meshes of k-points, the list's energies can be several meV off.", "Spins are opposed in half of the Rh1–Rh1 pairs at 7.32 Å and in 2/3 at 8.45 Å. The spins form alternating (110) layers, 6.0 Å apart. With its spins parallel, the net moment is 1.93 μB per formula unit, which counts the spin outside the spheres too.", "This is the lowest state found from four collinear starts. The list's distances and energies, per magnetic atom, are from rougher runs with fewer k-points, on the structure relaxed from parallel spins. With the full k-points, and relaxed only where that promised a gain, this state lies 27 meV per magnetic atom below parallel spins. Relaxing this order promised next to no gain, so its structure is the one to which the parallel start relaxed. The atoms that count as magnetic here are 1/7 of the Rh.", "By our own fit to the orders' energies, the couplings compete. So a non-collinear order, which this search leaves out, is likely to be lower.", "The ground state leaves out spin–orbit coupling, which is strong on Rh, and can change or remove the moments, and with them the order and any gap."]}}